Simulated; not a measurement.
{"formula": "RbCe2(PO4)3", "space_group": "R-3c", "property": "Bader charges", "method": {"name": "r²SCAN, with Bader's analysis of the density", "program": "our DFT code", "known_error": "In our tests on over 100 crystals, our DFT code's and VASP's mean charges of an element differed by 0.01 e in the median, and by about 0.3 e at most, in perchlorates, where our DFT code's match a calculation with all the electrons."}, "notes": ["A Bader charge is not an oxidation state: in a salt it's usually smaller, and in an alloy it also counts how the atoms share the space.", "Our own script averages the atoms' charges, and gives any maximum of the density on a bond between two like atoms of a non-metal or metalloid to those atoms.", "The remaining notes are on the crystal's structure and ground state.", "The gap in r²SCAN is typically 20 to 30% too narrow, by our tests."], "values": {"mean_charges_e": {"Rb": 0.91, "Ce": 2.57, "P": 3.89, "O": -1.48}, "mean_basin_volumes_Å3": {"Rb": 28.4, "Ce": 16.1, "P": 2.9, "O": 18.3}}, "structure": {"cell": {"a": 9.116, "c": 25.547}, "sites": [["Rb", "6b", 0, 0, 0], ["Ce", "12c", 0, 0, 0.1517], ["P", "18e", 0.2916, 0, 0.25], ["O", "36f", 0.0217, 0.2011, 0.9043], ["O", "36f", 0.0427, 0.2175, 0.2021]], "relaxed_in": "r²SCAN", "starting_structure": "a guess, made by putting other elements into another crystal's structure, and relaxing or resizing it with learned potentials"}, "ground_state": {"method": "r²SCAN", "program": "our DFT code", "energy_above_hull_meV_per_atom": 0, "magnetic_order": "none"}, "notes_on_the_results": {"notes": ["The basins leave out 6% of the cell, where the density is under 0.001 electrons per bohr³."]}, "run_times": {"this_property": ["Our DFT code, r²SCAN single point with Bader charges (36 atoms, 4×4×4 k-mesh): 21 s on 16 vCPUs (Intel Xeon)."]}}